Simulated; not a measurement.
{"series": "Single impacts of O at 5 eV on a free monolayer of h-BN, along the normal", "what_changes": "the aim", "about": "These values are gathered from the members' own records, and the series may have further members that aren't given here. A pair of members is compared in the methods that have both. The methods disagree on it if two put it in opposite orders, each by more than any stated margin, and it's otherwise too close to tell if one is within that margin. Signs are counted likewise. A percentage is null where the mean size is within the margin. Agreement between methods doesn't show that they're right.", "quantities": [{"quantity": "the share of its energy that the projectile takes away, in %", "methods_and_checks": ["Each value is from one trajectory of a neutral atom into a slab at rest, by Born–Oppenheimer dynamics in VASP in the functional that is named. It hasn't been checked against measurements. The periodic cells are small, which can change what leaves and the damage. Such cells were tested against much larger ones with Ar, on a learned potential. Where either cell lost an atom off its top, both lost as many in about 70%. The counts of broken bonds differed by 28% of their mean. Bonds are judged by distance."], "members": [{"member": "a point 0.1 Å from the highest B atom", "note": "In r²SCAN: The O is reflected, and keeps 0.68 eV (13.6% of its energy). Nothing else leaves within 144 fs. No bond is left broken or new. Its own record lists a doubt.", "r²SCAN": 13.6}, {"member": "point 1 of an evenly scattered sequence", "note": "In r²SCAN: The O stays, and once relaxed lies 1.3 Å above the host's top, bonded to 1 B and 1 N (1.47 to 1.51 Å). Nothing leaves within 239 fs. Once relaxed, the slab's remaining atoms are within 0.4 Å of their places, and no bond between them is broken or new. Its own record lists a doubt.", "r²SCAN": 0.0}]}, {"quantity": "the projectile's greatest depth beneath the host's highest atom, in Å", "methods_and_checks": ["Each value is from one trajectory of a neutral atom into a slab at rest, by Born–Oppenheimer dynamics in VASP in the functional that is named. It hasn't been checked against measurements."], "members": [{"member": "a point 0.1 Å from the highest B atom", "note": "Its own record lists a doubt.", "r²SCAN": -1.16}, {"member": "point 1 of an evenly scattered sequence", "note": "Its own record lists a doubt.", "r²SCAN": -0.54}]}, {"quantity": "the greatest kinetic energy of any of the slab's atoms, in eV", "methods_and_checks": ["Each value is from one trajectory of a neutral atom into a slab at rest, by Born–Oppenheimer dynamics in VASP in the functional that is named. It hasn't been checked against measurements."], "members": [{"member": "a point 0.1 Å from the highest B atom", "note": "Its own record lists a doubt.", "r²SCAN": 2.07}, {"member": "point 1 of an evenly scattered sequence", "note": "Its own record lists a doubt.", "r²SCAN": 2.48}]}, {"quantity": "the potential energy at the step with the greatest force on the projectile, in eV", "methods_and_checks": ["Single points in VASP on structures from one r²SCAN trajectory for each member, counted from the slab at rest and the projectile far away. All the methods share those structures, and what an impact leaves is partly chance, so their agreement doesn't make a jump between members a trend. No such energy has been checked against a measurement."], "members": [{"member": "a point 0.1 Å from the highest B atom", "note": "Its own record lists a doubt.", "r²SCAN": 3.1, "r²SCAN+rVV10": 3.03, "PBEsol": 2.44, "RPBE": 3.43}, {"member": "point 1 of an evenly scattered sequence", "note": "Its own record lists a doubt.", "r²SCAN": 1.89, "r²SCAN+rVV10": 1.81, "PBEsol": 1.06, "RPBE": 2.3}], "agreement": {"margin": 0.2, "all methods": {"on_each_member's_sign": {"agree": 2, "disagree": 0}, "on_each_pair's_order": {"agree": 1, "disagree": 0}}, "r²SCAN+rVV10 against r²SCAN": {"on_each_member's_sign": {"agree": 2, "disagree": 0}, "on_each_pair's_order": {"agree": 1, "disagree": 0}, "mean_difference": -0.075, "mean_absolute_difference_as_percent_of_the_mean_size": 3.0, "mean_absolute_difference_in_changes_between_members_as_percent_of_their_mean_size": 0.8}, "PBEsol against r²SCAN": {"on_each_member's_sign": {"agree": 2, "disagree": 0}, "on_each_pair's_order": {"agree": 1, "disagree": 0}, "mean_difference": -0.745, "mean_absolute_difference_as_percent_of_the_mean_size": 29.9, "mean_absolute_difference_in_changes_between_members_as_percent_of_their_mean_size": 14.0}, "RPBE against r²SCAN": {"on_each_member's_sign": {"agree": 2, "disagree": 0}, "on_each_pair's_order": {"agree": 1, "disagree": 0}, "mean_difference": 0.37, "mean_absolute_difference_as_percent_of_the_mean_size": 14.8, "mean_absolute_difference_in_changes_between_members_as_percent_of_their_mean_size": 6.6}}}]}